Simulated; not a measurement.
{"reaction": "Co(EtCp)2 + AlH3 → CoH(EtCp) + AlH2(EtCp)", "what": "Exchange of ligands in the gas: EtCp on Co changes places with H on the Al of AlH3.", "abbreviations": {"EtCp": "ethylcyclopentadienyl, C7H9"}, "about": "One reaction of two uncharged molecules in the gas. The first is a precursor for atomic layer or chemical vapour deposition, a fragment of one or the product of its earlier exchanges, and the other a co-reactant, etchant, by-product or radical that it may meet. Such reactions run where doses overlap, and are only analogues of those on a surface. The reaction was listed by rule, so the same pair may react faster in another way, and its molecules may never have been made. Each is taken as a monomer, though some, such as BH3 and many of Al's, dimerise. Formulas show which atoms are joined, and no multiple bonds.", "method": {"program": "PySCF 2.15.1, in Gaussian basis sets with density fitting. Elements beyond Kr have scalar-relativistic core potentials, and lighter ones no relativity.", "search": "The learned potential OrbMol-v2 searched each molecule's shapes, conformers and spins. It sought the path from random guesses with the bonds half made, and by drawing the free molecules together, and followed each saddle down on both sides. Isomers of one complex are taken to interconvert freely.", "structures": "The lowest few forms of each molecule and the lowest path's saddles were relaxed in ωB97X-D3(BJ), in def2-TZVP with def2-SVP on C and H. So were that path's intermediates, and the reactants' complex and the deepest one where the potential binds them by over 34 kJ/mol, in one whole spin. That functional also gave the harmonic vibrations (by finite differences), the dipoles, the Mayer bond orders and the Hirshfeld charges, whose free atoms are spherical, spin-restricted Hartree–Fock ones.", "energies": "Single points on those structures in def2-TZVPD, with no counterpoise correction. ωB97M-V is the main method, and each molecule has the spin that is lowest in it. Open shells are unrestricted, and so is a singlet saddle, pair's complex or molecule with a partly filled d shell, where ωB97X-D3(BJ) finds that lower. Those states were tested for stability only in that functional, from which the others start. The d⁰ molecules of Cr, Ru and Os were tested too, unless a doubt says otherwise, but are taken as open shells only where all four functionals prefer that by 8 kJ/mol or more, since exact exchange favours it. Other singlet molecules are restricted and untested. r²SCAN has no exact exchange, and usually puts barriers too low. Spin–orbit coupling is left out, but for the levels of free O, OH and halogen atoms, which are from separate first-order PBE0 runs in our DFT code.", "thermal_terms": "Ideal gases at 1 bar, of rigid rotors with unscaled harmonic vibrations, each in one conformer. The entropy of modes under about 100 cm⁻¹ is damped by Grimme's formula. All the methods share these terms.", "rates": "Transition-state theory from the free reactants over each saddle, with Eckart's tunnelling. That is in series with their meeting, as hard spheres 5 Å across, and with the products' parting, by detailed balance with such a meeting (or for a single product, with its falling apart at kT/h). They're forward rates, in the limit of high pressure, with any complex in a steady state. An error of 10 kJ/mol changes one eightfold at 300 °C. The shared entropies' error can be tenfold too, and isn't in the spread."}, "known_errors": ["Against measurements on small molecules, ωB97M-V missed three of our five marks. Its reaction enthalpies are off by 7 kJ/mol on average (8%) in 27 cases with no transition metal, which passed, and by 20 (24%) in 14 with one, which missed. Its 16 rates of abstraction are off threefold on average, which passed. Its 12 other rates are off twentyfold, and their changes between like cases by 106%, which missed. The worst are its only two of transition metals: Ti(NMe2)4 with NH3 is ten million times too slow, for no known reason, and Fe(CO)4 with H2, which changes spin, 20,000 times too fast. Its 20 activation energies are off by 7 kJ/mol (42%), which missed. In that order CCSD(T), which lacks that Ti case, is off by 6%, 16%, elevenfold, eightfold and 21%. Four more cases have no calculated rate. Nearly all the rates are of silanes and germanes, and none is of Mo, W, Ru, Rh or Ir, nor of an exchange between centres, a silylation, an addition to an oxo or a transfer of O.", "In 47 random cases with a rate, most of them small, a separate search from other random starts gave one over ten times higher in 1 (2%), by 300,000 times, and over ten times lower in 2.", "DFT refines only the potential's lowest saddle for a stage, unless that fails. "], "molecules": {"Co(EtCp)2": {"spin": "doublet", "other_spins_over_it_kJ_mol": {"quartet": {"ωB97M-V": 13.8, "PW6B95-D3(BJ)": 22.4, "PBE0-D3(BJ)": 17.1, "r²SCAN-D4": 60.4}}, "reacting_bonds": ["Co–C 2.08 Å, order 0.49; summed over that group's 5 donor atoms, 2.16"], "charges_e": ["Co +0.11"], "dipole_D": 0.55, "symmetry_number": 2}, "AlH3": {"spin": "singlet", "reacting_bonds": ["Al–H 1.59 Å, order 0.95"], "charges_e": ["Al +0.49"], "dipole_D": 0.0, "symmetry_number": 6}, "CoH(EtCp)": {"spin": "quartet", "reacting_bonds": ["Co–H 1.58 Å, order 0.97"], "charges_e": ["Co +0.25"], "dipole_D": 1.73, "symmetry_number": 1}, "AlH2(EtCp)": {"spin": "singlet", "reacting_bonds": ["Al–C 2.22 Å, order 0.47; summed over that group's 5 donor atoms, 1.87"], "charges_e": ["Al +0.39"], "dipole_D": 2.02, "symmetry_number": 1}}, "reaction_enthalpy_at_298_K_kJ_mol": {"ωB97M-V": 73.7, "PW6B95-D3(BJ)": 77.1, "PBE0-D3(BJ)": 65.3, "r²SCAN-D4": 116.2, "range": "50.9 kJ/mol, 61% of their mean size", "signs": "agree"}, "of_which_zero_point_kJ_mol": 1.3, "reaction_entropy_at_298_K_J_mol_K": 72.7, "ωB97M-V_reaction_free_energy_at_1_bar_kJ_mol": {"100 °C": 46.5, "200 °C": 39.2, "300 °C": 31.9, "400 °C": 24.6}, "paths": [{"whole_spin": "doublet", "tries": 272, "path": "The lowest found. A lower one may exist.", "stages": [{"imaginary_mode_cm-1": "304i", "enthalpy_over_the_free_reactants_at_298_K_kJ_mol": {"ωB97M-V": 23.8, "PW6B95-D3(BJ)": 15.8, "PBE0-D3(BJ)": 15.2, "r²SCAN-D4": 15.9, "range": "8.6 kJ/mol, 49% of their mean size", "signs": "agree"}, "of_which_zero_point_kJ_mol": 7.9, "entropy_at_298_K_J_mol_K": -156.2, "parting": ["Co–C 2.08 Å, order 0.46; summed over that group's 5 donor atoms, 1.44", "Al–H 1.61 Å, order 0.81"], "forming": ["Co–H 2.34 Å, order 0.14", "Al–C 2.26 Å, order 0.42; summed over that group's 5 donor atoms, 0.49"], "other_bonds_between_the_two": ["Co–Al 2.87 Å, order 0.16"], "charge_on_the_first_reactants_atoms_e": 0.27, "spin_on_them": 0.99, "structure_Å": "Co 0.00 0.00 0.00; C 1.78 2.91 -1.32; H 1.28 2.19 -1.98; H 2.79 2.52 -1.10; H 1.90 3.86 -1.86; C 0.97 3.11 -0.04; H 1.48 3.85 0.62; H -0.01 3.53 -0.28; C 0.76 1.85 0.76; C -0.44 1.51 1.48; H -1.35 2.11 1.49; C -0.27 0.26 2.09; H -1.00 -0.28 2.67; C 1.05 -0.21 1.72; H 1.49 -1.15 2.03; C 1.71 0.82 0.98; H 2.71 0.76 0.56; C -2.76 -2.41 1.13; H -3.50 -2.48 0.32; H -2.77 -1.38 1.50; H -3.10 -3.08 1.94; C -1.36 -2.82 0.65; H -1.39 -3.85 0.27; H -0.66 -2.83 1.50; C -0.79 -1.94 -0.43; C 0.58 -1.84 -0.77; H 1.40 -2.31 -0.22; C 0.71 -1.12 -2.01; H 1.64 -0.84 -2.49; C -0.58 -0.81 -2.45; H -0.82 -0.23 -3.34; C -1.54 -1.28 -1.49; H -2.57 -1.56 -1.74; Al -2.51 0.73 -1.17; H -1.22 1.67 -1.09; H -3.42 0.64 0.14; H -3.25 0.80 -2.59"}, {"imaginary_mode_cm-1": "166i", "enthalpy_over_the_free_reactants_at_298_K_kJ_mol": {"ωB97M-V": -36.4, "PW6B95-D3(BJ)": -39.0, "PBE0-D3(BJ)": -48.0, "r²SCAN-D4": -46.3, "range": "11.6 kJ/mol, 27% of their mean size", "signs": "agree"}, "of_which_zero_point_kJ_mol": 11.6, "entropy_at_298_K_J_mol_K": -161.0, "parting": ["Co–C 2.36 Å, order 0.30; summed over that group's 5 donor atoms, 0.57", "Al–H 1.74 Å, order 0.52"], "forming": ["Co–H 1.59 Å, order 0.47", "Al–C 2.04 Å, order 0.70; summed over that group's 5 donor atoms, 0.95"], "other_bonds_between_the_two": ["Co–Al 2.37 Å, order 0.44", "Co–H 1.96 Å, order 0.23"], "charge_on_the_first_reactants_atoms_e": 0.03, "spin_on_them": 0.92, "structure_Å": "Co 0.00 0.00 0.00; C 3.57 0.78 -1.11; H 4.48 0.41 -1.60; H 2.75 0.78 -1.84; H 3.75 1.83 -0.83; C 3.22 -0.06 0.11; H 4.04 -0.01 0.85; H 3.15 -1.13 -0.17; C 1.93 0.33 0.79; C 1.27 1.59 0.71; H 1.55 2.42 0.05; C 0.08 1.51 1.46; H -0.68 2.29 1.56; C 0.07 0.23 2.14; H -0.72 -0.13 2.80; C 1.22 -0.47 1.76; H 1.50 -1.47 2.08; C -1.91 -3.20 1.70; H -2.65 -2.39 1.55; H -0.99 -2.73 2.10; H -2.30 -3.88 2.47; C -1.63 -3.94 0.39; H -0.91 -4.75 0.58; H -2.56 -4.42 0.03; C -1.10 -3.03 -0.69; C -1.74 -2.61 -1.83; H -2.75 -2.92 -2.13; C -0.94 -1.61 -2.52; H -0.94 -1.50 -3.61; C 0.32 -1.55 -1.76; H 1.24 -1.08 -2.11; C 0.19 -2.38 -0.64; H 0.98 -2.60 0.08; Al -1.62 0.15 -1.73; H -0.28 1.10 -1.60; H -3.00 0.76 -2.20; H -1.57 -0.24 -0.03"}], "lowest_complexes_found": [{"what": "an intermediate with both the old and the new bonds", "enthalpy_over_the_free_reactants_at_298_K_kJ_mol": {"ωB97M-V": -60.3, "PW6B95-D3(BJ)": -60.6, "PBE0-D3(BJ)": -74.4, "r²SCAN-D4": -75.9, "range": "15.6 kJ/mol, 23% of their mean size", "signs": "agree"}, "entropy_at_298_K_J_mol_K": -141.0, "parting": ["Co–C 2.13 Å, order 0.45; summed over that group's 5 donor atoms, 0.92", "Al–H 1.72 Å, order 0.47"], "forming": ["Co–H 1.54 Å, order 0.52", "Al–C 2.11 Å, order 0.55; summed over that group's 5 donor atoms, 0.81"], "other_bonds_between_the_two": ["Co–Al 2.57 Å, order 0.32"], "charge_on_the_first_reactants_atoms_e": 0.15, "spin_on_them": 1.0}, {"what": "the reactants' complex", "enthalpy_over_the_free_reactants_at_298_K_kJ_mol": {"ωB97M-V": -24.9, "PW6B95-D3(BJ)": -31.4, "PBE0-D3(BJ)": -27.2, "r²SCAN-D4": -26.9, "range": "6.5 kJ/mol, 24% of their mean size", "signs": "agree"}, "entropy_at_298_K_J_mol_K": -147.7, "parting": ["Co–C 2.09 Å, order 0.47; summed over that group's 5 donor atoms, 2.17", "Al–H 1.59 Å, order 0.94"], "forming": ["Co–H 3.50 Å, order 0.00", "Al–C 2.79 Å, order 0.12; summed over that group's 5 donor atoms, 0.21"], "charge_on_the_first_reactants_atoms_e": 0.21, "spin_on_them": 1.0}]}, {"whole_spin": "quartet", "tries": 248, "path": "The lowest found. A lower one may exist.", "stages": [{"saddle_between": "the reactants' complex and an intermediate with both the old and the new bonds, by descents in DFT", "imaginary_mode_cm-1": "55i", "enthalpy_over_the_free_reactants_at_298_K_kJ_mol": {"ωB97M-V": -11.7, "PW6B95-D3(BJ)": -12.7, "PBE0-D3(BJ)": -17.0, "r²SCAN-D4": 21.5, "range": "38.5 kJ/mol, 245% of their mean size", "signs": "differ"}, "of_which_zero_point_kJ_mol": 6.0, "entropy_at_298_K_J_mol_K": -139.4, "parting": ["Co–C 2.20 Å, order 0.38; summed over that group's 5 donor atoms, 1.39", "Al–H 1.60 Å, order 0.90"], "forming": ["Co–H 2.82 Å, order 0.05", "Al–C 2.37 Å, order 0.33; summed over that group's 5 donor atoms, 0.37"], "charge_on_the_first_reactants_atoms_e": 0.26, "spin_on_them": 2.99, "structure_Å": "Co 0.00 0.00 0.00; C 3.81 1.00 -1.00; H 4.69 1.63 -1.24; H 4.04 -0.02 -1.35; H 2.96 1.37 -1.58; C 3.51 1.04 0.49; H 3.34 2.07 0.82; H 4.39 0.69 1.06; C 2.34 0.18 0.91; C 1.34 0.53 1.90; H 1.51 1.27 2.69; C 0.48 -0.61 2.08; H -0.33 -0.69 2.80; C 0.91 -1.62 1.19; H 0.46 -2.60 1.07; C 2.03 -1.11 0.44; H 2.57 -1.65 -0.34; C 1.25 -0.07 -3.70; H 1.92 0.40 -4.43; H 0.73 -0.90 -4.20; H 1.87 -0.50 -2.89; C 0.25 0.95 -3.14; H -0.37 1.34 -3.96; H 0.79 1.82 -2.73; C -0.65 0.40 -2.07; C -0.95 -0.97 -1.81; H -0.51 -1.83 -2.32; C -1.91 -1.04 -0.76; H -2.31 -1.95 -0.31; C -2.21 0.29 -0.35; H -2.89 0.58 0.45; C -1.44 1.17 -1.15; H -1.46 2.26 -1.11; Al 0.62 2.67 1.17; H -0.91 2.67 1.61; H 1.64 3.51 2.06; H 0.98 2.62 -0.39"}, {"no_barrier": "On the potential the free products can fall together into an intermediate with both the old and the new bonds with no barrier. ωB97X-D3(BJ) single points at 17 places on that approach, from +2 to -170 kJ/mol over those molecules in their lowest spins, show none over 4 kJ/mol, though one between two of them wouldn't show, and that functional and basis tend to bind more than ωB97M-V does."}]}], "rates": {"whole_spin": "quartet", "°C": [100, 200, 300, 400], "log10_rate_constant_cm3_per_molecule_and_s": {"ωB97M-V": [-16.1, -13.9, -12.7, -12.6], "PW6B95-D3(BJ)": [-16.6, -14.2, -12.9, -12.5], "PBE0-D3(BJ)": [-14.9, -12.9, -12.1, -12.2], "r²SCAN-D4": [-22.0, -18.5, -16.3, -15.3], "range": [7.1, 5.6, 4.2, 3.1]}, "ωB97M-V_log10_chance_per_collision": [-6.7, -4.5, -3.5, -3.3], "ωB97M-V_limited_at_300_°C_by": "a saddle", "ωB97M-V_tunnelling_factor_at_the_highest_saddle": [1.0, 1.0, 1.0, 1.0]}, "doubts": ["Some of these results are doubtful; see the notes after them."], "notes_on_the_results": {"doubts": ["The rate is the quartet path's, which the reactants in their lowest spins can reach only by a change of spin. That crossing wasn't calculated, and can make it far slower.", "The doublet path, which the reactants enter with no crossing, gives a log10 rate constant of -16.5 at 300 °C in ωB97M-V, which is what would remain if they never crossed on the way in.", "Its highest saddle lies below the free reactants in electronic energy, where transition-state theory overstates the rate. No barrier was sought on the way into the complex before it."]}, "run_times": ["search over shapes, conformers and spins, with the learned potential OrbMol-v2 (33 atoms): 531 s on 16 vCPUs (AMD EPYC).", "ωB97X-D3(BJ) relaxations and vibrations, and single points in four functionals, in PySCF, 2 runs (18 to 33 atoms): 3,055 to 18,041 s each on 16 vCPUs (AMD EPYC).", "search over shapes, conformers and spins, with the learned potential OrbMol-v2, 3 runs (4 to 19 atoms): 13 to 132 s each on 4 vCPUs (AMD EPYC, Intel Xeon).", "ωB97X-D3(BJ) relaxations and vibrations, and single points in four functionals, in PySCF (4 atoms): 15 s on 4 vCPUs (AMD EPYC).", "ωB97X-D3(BJ) relaxations and vibrations, and single points in four functionals, in PySCF (19 atoms): 908 s on 8 vCPUs (AMD EPYC).", "search for a reaction's path, with the learned potential OrbMol-v2, 4 runs (37 atoms): 2,115 to 2,948 s each on 16 vCPUs (AMD EPYC, Intel Xeon).", "ωB97X-D3(BJ) saddle search and vibrations, and single points in four functionals, in PySCF, 3 runs (37 atoms): 15,007 to 28,348 s each on 16 vCPUs (AMD EPYC).", "ωB97X-D3(BJ) relaxation of a complex, its vibrations, and single points in four functionals, in PySCF, 2 runs (37 atoms): 14,427 to 16,351 s each on 16 vCPUs (AMD EPYC, Intel Xeon).", "ωB97X-D3(BJ) single points along a path, in PySCF (37 atoms): 8,858 s on 16 vCPUs (Intel Xeon)."]}